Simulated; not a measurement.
{"property": "cleavage with guests", "host": "Si", "host_structure": "diamond-cubic", "plane": "(1 1 1)", "guest": "C on Si sites", "coverage": "1.95 per nm², which is 1 in 4 of the plane's own cells", "series": ["The cleavage of diamond-cubic Si on (1 1 1), with guests on Si sites, 1 in 4 cells", "The cleavage of diamond-cubic Si on (1 1 1), with C on Si sites"], "definition": "The guests lie in an ordered sheet at the cut. The work of separation is the energy to part the crystal at a cut, per unit area, and so is the sum of the two new faces' energies. The rigid one moves the two sides apart with no atom relaxed, and the traction is its slope with the opening. The relaxed work's change for each guest is the guest's energy on the new face less that in the crystal, which is the segregation energy in Rice and Wang's theory of embrittlement. A negative one weakens the crystal. The number of guests is fixed, as in a fast fracture, and every cell is neutral. The relaxed work takes them from their lowest form in the crystal to their lowest on a face, and the rigid one parts the crystal as it has relaxed around them. The rigid values are those of one cut. The cut one layer further along, or one that leaves the guests on the other half, can be weaker. Other defects of the same atoms in the crystal, such as an interstitial guest beside a vacancy, weren't searched, and may be lower. The z axis is the plane's normal, so a slab's upper face is (1 1 1).", "method": "r²SCAN in VASP 6.6.1 (a patched build), on 48 sites that are 18.8 Å thick, in a cell of 7.69 × 7.69 Å at 60°, with about 12.5 Å of vacuum once they're apart. The learned potential PET-MAD ranked the plane's cuts, of which r²SCAN's lowest was taken, and searched the clean faces for a reconstruction in this cell. It then relaxed the guest from the faces' outermost Si sites, and from each sort of Si site in the crystal, in 100 relaxations. r²SCAN relaxed the lowest forms, and every value and structure here is DFT's. In the crystal the plane's lattice and the cell's lean were held, and its height relaxed on the coarser mesh, so the traction at no opening isn't quite zero. Moments were tried with the guest in the crystal and on a face. Proposed forms in which a layer peels off, or a whole dense plane of a clean face slides onto other sites, were left out, since in a metastable crystal they begin another phase. The slab's middle, with 16 of its atoms, was held as in the crystal. The rest was relaxed on 9 k-points, and the energy is on 25 k-points, with Gaussian smearing of 0.1 eV and, where its faces differ, a dipole correction. A relaxation had that only if the slab has a gap and its two vacuum levels differ by over 1 eV. The closed cell has the same points in the plane, and its cut was opened by lengthening its third vector, with fewer points along that as it opens. All values are from plane waves to 600 eV and the PAW datasets Si and C_GW_new. Stresses were corrected for the basis's Pulay stress. Moments, parallel on each face, were tried on the atoms that lose bonds, in the rigid cut and in any low slab with a gap under 0.6 eV. A magnetic state is given if it's over 4 meV lower, so where moments are just setting in, a traction can be too high by a few per cent of the peak. PBEsol and r²SCAN+rVV10 repeated the key energies, and the traction at r²SCAN's peak, as single points on its structures, strained to their own lattices, but for r²SCAN+rVV10, which is on r²SCAN's. HSE06 repeated the relaxed work on the unstrained structures and 4 k-points, with r²SCAN's change to the finer mesh added. The other functionals had the starting moments of r²SCAN's magnetic states, and tried no others. Bader's charges are from critic2. Its grid moves them by up to 0.07 e among the perfect crystal's like atoms, whose mean is given. In Si's buckled faces they make the raised atoms positive, though those are usually held to take the electrons, so they aren't a measure of how the dangling bonds are filled. Neighbours are listed out to 2.87 Å, or to 1.22 times the nearest one's distance if that is more, and gaps are those on the k-mesh. There is no spin–orbit coupling, zero-point motion or temperature.", "known_errors": "Values of this sort haven't been checked against measurements. In a few tests, a finer k-mesh, a thicker slab or single points in a second code, our DFT code, moved a guest's change in the relaxed work by about 0.01 eV, or under 1% of its cell's work. A harder search of 9 random cases moved none by over 0.01 eV. Those forms are included, but a face, or a guest on a site, may have a lower one too. The changes in the rigid work and the traction depend far more on the guest's form, and on how it lies to the cut: with N in AlN, two equally low forms give the first as 0.0 and −1.0 eV. ", "doubts": ["Some of these results are doubtful; see the notes after them."], "change_in_the_relaxed_work_eV_per_guest": {"r2SCAN": -0.49, "PBEsol": -0.41, "r2SCAN+rVV10": -0.47, "HSE06": -0.5}, "agreement_on_that_change": "The methods agree on the sign. They span 0.09 eV, or 19% of their mean size.", "change_in_the_relaxed_work_percent": {"r2SCAN": -5.1, "PBEsol": -4.5, "r2SCAN+rVV10": -4.5, "HSE06": -5.1}, "change_in_the_rigid_work_eV_per_guest": {"r2SCAN": 0.34, "PBEsol": 0.19, "r2SCAN+rVV10": 0.26}, "change_in_the_peak_traction_percent": {"r2SCAN": 6.1, "PBEsol": 7.0, "r2SCAN+rVV10": 6.0}, "agreement_on_the_traction's_change": "The methods agree on the sign. They span 1 percentage points, or 16% of their mean size.", "relaxed_work_of_separation_J_per_m2": {"with_guests": {"r2SCAN": 2.88, "PBEsol": 2.71, "r2SCAN+rVV10": 3.15, "HSE06": 2.9}, "clean": {"r2SCAN": 3.03, "PBEsol": 2.84, "r2SCAN+rVV10": 3.3, "HSE06": 3.06}}, "peak_traction_GPa": {"with_guests": {"r2SCAN": 23.6, "PBEsol": 22.9, "r2SCAN+rVV10": 24.1}, "clean": {"r2SCAN": 22.2, "PBEsol": 21.4, "r2SCAN+rVV10": 22.7}}, "cut": {"bonds_broken_in_the_cell": "4 Si–Si of 2.36 Å", "outermost_atoms": "4 Si on both faces", "gap_between_its_atomic_planes_ang": 2.36}, "perfect_crystal_r2SCAN": {"space_group": "Fd-3m (227)", "conventional_cell_to_which_the_indices_refer": {"a_ang": 5.44}, "gap_eV": 0.8, "atoms": [{"element": "Si", "neighbours_ang": "4 Si at 2.356", "bader_charge_e": 0.0}]}, "guest_in_the_crystal_r2SCAN": {"distance_from_the_cut's_middle_ang": 1.15, "neighbours_ang": "1 Si at 1.982, 3 Si at 2.079", "bader_charge_e": -2.23, "expansion_along_the_normal_ang": -0.22, "gap_eV": 0.37, "starts_on_the_coarser_mesh": [{"start": "one of the search's", "ended": "as the one given"}, {"start": "a shake of the best", "energy_eV": 0.0}], "structure": {"cell_ang": [[7.693, 0.0, 0.0], [3.847, 6.663, 0.0], [0.0, 0.0, 18.621]], "atoms_ang": ["Si 1.923 1.110 0.832", "Si 3.802 2.195 1.840", "Si 3.820 2.206 4.203", "Si 5.770 3.331 4.947", "Si 5.770 3.331 7.337", "Si 7.696 4.443 8.143", "Si 7.703 4.447 10.504", "Si 9.617 5.552 11.359", "Si 9.617 5.552 13.772", "Si 11.590 6.692 14.443", "Si 11.760 6.790 16.797", "Si 3.853 4.438 1.159", "Si 5.770 5.604 1.840", "Si 5.770 5.583 4.203", "Si 7.692 6.664 5.018", "Si 7.692 6.663 7.364", "Si 9.617 7.770 8.143", "Si 9.617 7.762 10.504", "Si 11.541 8.883 11.256", "Si 11.541 8.883 13.597", "Si 13.463 9.936 14.443", "Si 13.463 9.740 16.797", "Si 15.389 11.103 17.454", "Si 5.770 1.118 1.159", "Si 7.738 2.195 1.840", "Si 7.720 2.206 4.203", "Si 9.617 3.329 5.018", "Si 9.617 3.330 7.364", "Si 11.537 4.443 8.143", "Si 11.530 4.447 10.504", "Si 13.463 5.553 11.256", "Si 13.463 5.554 13.597", "Si 15.336 6.692 14.443", "Si 15.167 6.790 16.797", "Si 17.310 7.775 17.454", "Si 7.687 4.438 1.159", "Si 9.617 5.552 1.914", "Si 9.617 5.552 4.253", "Si 11.542 6.664 5.018", "Si 11.541 6.663 7.364", "Si 13.463 7.773 8.138", "Si 13.463 7.773 10.481", "Si 15.386 8.883 11.256", "Si 15.385 8.883 13.597", "Si 17.310 9.994 14.368", "Si 17.310 9.994 16.709", "Si 19.231 11.103 17.454", "C 13.463 7.773 17.471"]}}, "guest_on_a_face_r2SCAN": {"face": "upper", "height_over_the_host's_outermost_atom_ang": -0.56, "neighbours_ang": "2 Si at 1.882, 1 Si at 1.982", "bader_charge_e": -2.25, "slab_gap_eV": 0.39, "ionisation_energy_of_the_highest_filled_level_which_may_be_a_surface_state_eV": {"upper_face": 4.94, "lower_face": 5.02}, "starts_on_the_coarser_mesh": [{"start": "one of the search's", "ended": "as the one given"}, {"start": "one of the search's", "energy_eV": 0.58, "face": "upper", "height_over_the_host's_outermost_atom_ang": -0.29, "neighbours_ang": "3 Si at 1.911"}, {"start": "one of the search's", "energy_eV": 0.84, "face": "upper", "height_over_the_host's_outermost_atom_ang": -1.0, "neighbours_ang": "1 Si at 1.924, 1 Si at 1.952, 2 Si at 2.061"}, {"start": "a trial of moments", "energy_eV": 0.18, "face": "upper", "height_over_the_host's_outermost_atom_ang": -0.37, "neighbours_ang": "3 Si at 1.926", "moment_muB": -0.17}, {"start": "a trial of moments on every atom", "energy_eV": 0.18, "face": "upper", "height_over_the_host's_outermost_atom_ang": -0.37, "neighbours_ang": "3 Si at 1.926", "moment_muB": -0.17}, {"start": "a trial of moments", "energy_eV": 0.63, "face": "upper", "height_over_the_host's_outermost_atom_ang": -0.84, "neighbours_ang": "2 Si at 1.981, 2 Si at 2.040", "moment_muB": 0.04}, {"start": "a trial of moments on the proposal", "energy_eV": 0.02, "face": "upper", "height_over_the_host's_outermost_atom_ang": -0.57, "neighbours_ang": "2 Si at 1.883, 1 Si at 1.981"}, {"start": "a trial of moments on the proposal", "energy_eV": 0.18, "face": "upper", "height_over_the_host's_outermost_atom_ang": -0.36, "neighbours_ang": "3 Si at 1.928", "moment_muB": -0.17}, {"start": "a trial of moments on the proposal", "energy_eV": 0.69, "face": "upper", "height_over_the_host's_outermost_atom_ang": -1.11, "neighbours_ang": "1 Si at 1.935, 2 Si at 1.999, 1 Si at 2.138", "moment_muB": 0.04}, {"start": "a shake of the best", "energy_eV": 0.0}, {"start": "a shake of a magnetic form", "energy_eV": 0.18, "face": "upper", "height_over_the_host's_outermost_atom_ang": -0.36, "neighbours_ang": "3 Si at 1.927", "moment_muB": -0.17}], "structure": {"cell_ang": [[7.693, 0.0, 0.0], [3.847, 6.663, 0.0], [0.0, 0.0, 29.0]], "atoms_ang": ["Si 1.922 0.015 6.338", "Si 3.845 1.140 5.851", "Si 3.845 2.284 9.404", "Si 5.769 3.319 10.250", "Si 5.769 3.331 12.532", "Si 7.692 4.442 13.317", "Si 7.692 4.442 15.672", "Si 9.615 5.552 16.458", "Si 9.615 5.568 18.747", "Si 11.538 6.556 19.657", "Si 11.800 7.848 22.515", "Si 3.845 3.111 7.169", "Si 5.769 4.500 7.118", "Si 5.769 5.482 9.335", "Si 7.692 6.652 10.077", "Si 7.692 6.663 12.532", "Si 9.615 7.773 13.317", "Si 9.615 7.773 15.672", "Si 11.539 8.883 16.458", "Si 11.539 8.858 18.898", "Si 13.462 10.060 19.572", "Si 13.462 10.602 21.866", "Si 15.407 12.190 21.890", "Si 5.769 0.014 6.338", "Si 7.692 1.140 5.851", "Si 7.692 2.284 9.404", "Si 9.615 3.319 10.250", "Si 9.615 3.331 12.532", "Si 11.539 4.442 13.317", "Si 11.539 4.442 15.672", "Si 13.462 5.552 16.458", "Si 13.462 5.556 18.748", "Si 15.386 6.556 19.657", "Si 15.123 7.848 22.515", "Si 17.309 8.831 23.085", "Si 7.692 3.111 7.169", "Si 9.615 4.500 7.117", "Si 9.615 5.483 9.334", "Si 11.539 6.652 10.077", "Si 11.539 6.663 12.532", "Si 13.462 7.773 13.317", "Si 13.462 7.773 15.672", "Si 15.385 8.883 16.458", "Si 15.385 8.858 18.898", "Si 17.309 10.042 19.575", "Si 17.309 10.801 21.801", "Si 19.210 12.190 21.890", "C 13.462 8.731 22.522"]}}, "clean_slab_r2SCAN": {"ionisation_energy_of_the_highest_filled_level_which_may_be_a_surface_state_eV": 4.97, "largest_move_from_the_crystal's_sites_ang": 1.62, "gain_over_the_plane's_own_cell_by_reconstructing_J_per_m2": 0.12}, "rigid_opening_with_guests_r2SCAN": {"columns": ["opening_ang", "energy_J_per_m2", "traction_GPa", "gap_eV", "largest_moment_muB"], "rows": ["0 | 0.0 | 0.01 | 0.37 | –", "0.25 | 0.278 | 18.7 | 0.49 | –", "0.45 | 0.707 | 23.1 | 0.51 | –", "0.56 | 0.965 | 23.6 | 0.48 | –", "0.65 | 1.177 | 23.4 | 0.42 | –", "0.9 | 1.738 | 21.2 | 0.24 | –", "1.4 | 2.616 | 12.8 | 0.14 | 0.27", "2.2 | 3.153 | 2.64 | 0.2 | 0.41", "apart | 3.299 | – | 0.28 | 0.44"]}, "rigid_opening_clean_r2SCAN": {"columns": ["opening_ang", "energy_J_per_m2", "traction_GPa", "gap_eV", "largest_moment_muB"], "rows": ["0 | 0.0 | 0.01 | 0.81 | –", "0.25 | 0.252 | 17.1 | 0.78 | –", "0.45 | 0.648 | 21.6 | 0.74 | –", "0.6 | 0.979 | 22.2 | 0.7 | –", "0.65 | 1.09 | 22.2 | 0.68 | –", "0.9 | 1.627 | 20.5 | 0.51 | –", "1.4 | 2.517 | 13.9 | 0.2 | 0.09", "2.2 | 3.052 | 2.63 | 0.53 | 0.24", "apart | 3.193 | – | 0.68 | 0.26"]}, "notes_on_the_results": {"doubts": ["From either of two starts, a single point for PBEsol's value kept under half the moments of the state that it repeats, so it may be another magnetic state's.", "From either of two starts, a single point for r²SCAN+rVV10's value kept under half the moments of the state that it repeats, so it may be another magnetic state's.", "The clean slab's relaxation reaches its held middle, whose bonds changed by up to 4.2% and whose forces reach 0.6 eV/Å. So a thicker slab may give a lower work."]}, "run_times": ["r²SCAN relaxation of the crystal, in VASP (2 atoms): 70 s on 16 vCPUs (AMD EPYC).", "a search of cuts and their faces on the learned potential PET-MAD (12 atoms): 92 s on 16 vCPUs (AMD EPYC).", "r²SCAN relaxation of a slab, in VASP, 2 runs (12 atoms): 86 to 318 s each on 16 vCPUs (AMD EPYC).", "r²SCAN relaxation of a slab, from a shake, in VASP (12 atoms): 446 s on 16 vCPUs (AMD EPYC).", "a search of faces in a wider cell on the learned potential PET-MAD (48 atoms): 636 s on 16 vCPUs (AMD EPYC).", "r²SCAN relaxation of a slab, in VASP, 11 runs (48 atoms): 457 to 5,624 s each on 32 vCPUs (AMD EPYC, Intel Xeon).", "r²SCAN trial of moments, in VASP, 4 runs (48 atoms): 234 to 1,821 s each on 32 vCPUs (AMD EPYC, Intel Xeon).", "r²SCAN relaxation of a slab, from a shake, in VASP, 3 runs (48 atoms): 695 to 2,311 s each on 32 vCPUs (AMD EPYC, Intel Xeon).", "a search of a guest's sites on the learned potential PET-MAD (48 atoms): 485 s on 16 vCPUs (AMD EPYC).", "r²SCAN single point of the closed cell, in VASP, 5 runs (48 atoms): 81 to 413 s each on 32 vCPUs (AMD EPYC).", "r²SCAN single point of a slab, in VASP, 6 runs (48 atoms): 183 to 1,413 s each on 32 vCPUs (AMD EPYC).", "r²SCAN single point of a partly opened cut, in VASP, 14 runs (48 atoms): 276 to 4,931 s each on 32 vCPUs (AMD EPYC, Intel Xeon).", "PBEsol relaxation of the crystal, in VASP (2 atoms): 32 s on 16 vCPUs (AMD EPYC).", "PBEsol single point of the closed cell, in VASP, 2 runs (48 atoms): 170 to 222 s each on 32 vCPUs (AMD EPYC).", "PBEsol single point of a slab, in VASP, 5 runs (48 atoms): 242 to 777 s each on 32 vCPUs (AMD EPYC, Intel Xeon).", "PBEsol single point of a partly opened cut, in VASP, 2 runs (48 atoms): 192 to 260 s each on 32 vCPUs (AMD EPYC, Intel Xeon).", "r²SCAN+rVV10 single point of the closed cell, in VASP, 2 runs (48 atoms): 170 to 303 s each on 32 vCPUs (AMD EPYC, Intel Xeon).", "r²SCAN+rVV10 single point of a slab, in VASP, 5 runs (48 atoms): 531 to 1,532 s each on 32 vCPUs (AMD EPYC).", "r²SCAN+rVV10 single point of a partly opened cut, in VASP, 2 runs (48 atoms): 390 to 503 s each on 32 vCPUs (AMD EPYC).", "HSE06 single point of the closed cell, in VASP, 2 runs (48 atoms): 252 to 463 s each on 32 vCPUs (AMD EPYC, Intel Xeon).", "HSE06 single point of a slab, in VASP, 2 runs (48 atoms): 743 to 1,077 s each on 32 vCPUs (AMD EPYC).", "r²SCAN relaxation of the crystal with its guest, in VASP (48 atoms): 701 s on 32 vCPUs (AMD EPYC).", "r²SCAN relaxation of the crystal with its guest, from a shake, in VASP (48 atoms): 662 s on 32 vCPUs (AMD EPYC)."]}